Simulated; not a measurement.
{"formula": "Pd8SiP2", "space_group": "C2/m", "property": "electric field gradients and quadrupole couplings", "method": {"name": "r²SCAN", "program": "dft", "known_error": "In our tests on 74 crystals, 83 quadrupole couplings of various elements lay typically 10% from the measured ones, and within 25% four times in five, though small ones can be far off."}, "notes": ["The gradients are for atoms at rest. Vzz is the tensor's principal value of largest size. A site's number counts its element's sites in the structure's order."], "caution": "Some of these results are doubtful; see the notes after them.", "values": {"sites": {"Pd1": {"Vzz_1e21_V_per_m2": null}, "Pd2": {"Vzz_1e21_V_per_m2": null}, "Pd3": {"Vzz_1e21_V_per_m2": null}, "Pd4": {"Vzz_1e21_V_per_m2": null}, "Si": {"Vzz_1e21_V_per_m2": 2.55, "asymmetry": 0.15}, "P": {"Vzz_1e21_V_per_m2": 2.23, "asymmetry": 0.39, "Vzz_axis": "along b"}}}, "structure": {"cell": {"a": 14.422, "b": 4.037, "c": 5.839, "beta": 111.47}, "sites": [["Pd", "4i", 0.0895, 0, 0.4572], ["Pd", "4i", 0.1767, 0, 0.9752], ["Pd", "4i", 0.3045, 0, 0.6798], ["Pd", "4i", 0.4648, 0, 0.1936], ["Si", "2a", 0, 0, 0], ["P", "4i", 0.327, 0, 0.3128]], "relaxed_in": "r²SCAN", "starting_structure": "a guess, made by putting other elements into a known structure and scaling its cell"}, "ground_state": {"method": "r²SCAN", "program": "dft", "energy_above_hull_meV_per_atom": 42, "magnetic_order": "none"}, "notes_on_the_results": {"notes": ["In 10²¹ V/m², Vzz comes out as −4.98 (asymmetry 0.29) at Pd1, −1.93 (asymmetry 0.98) at Pd2, +4.84 (asymmetry 0.11) at Pd3 and +4.94 (asymmetry 0.40) at Pd4. That isn't given as a value, since it's what is left of large parts that cancel, on which our codes have disagreed.", "By Löwdin's projections, P's p orbital along the axis of Vzz holds 1.16 electrons, and the two across it 1.18 each on average. These counts move charge from anions to cations, so they compare only between sites with like neighbours, and to about 0.03 electron. In our tests an imbalance of under 0.2 electron followed the gradient poorly.", "At Si, a coarser mesh of k-points may change the gradient by up to a quarter, or by 0.04 × 10²¹ V/m² where it is small.", "Where the asymmetry is near 1, Vzz's sign and axis say little."]}, "run_times": {"this_property": ["r²SCAN single point with electric field gradients, 2 runs (11 atoms): 14 s (576 k-points) and 22 s (1,296 k-points) on 16 vCPUs (AMD EPYC).", "r²SCAN single point (11 atoms, 560 k-points): 17 s on 16 vCPUs (AMD EPYC).", "Together these used 14 vCPU-minutes."]}}